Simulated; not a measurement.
{"property": "nucleation of a metal on a surface: a small cluster", "metal": "Mo", "atoms": 3, "substrate": "Mo(110), with half a layer of O in threefold hollows (2×1)", "series": ["Mo clusters on Mo(110), with half a layer of O in threefold hollows (2×1), by the number of atoms", "Clusters of 3 atoms on Mo(110), with half a layer of O in threefold hollows (2×1), by the metal", "Clusters of 3 Mo atoms, by the substrate"], "slab": "The slab was cut from the bulk crystal, with 4 atomic layers. The lowest 2 are held at the bulk's places. Its cell has 72 atoms. The pattern of O is borrowed from W(110).", "method": "Plane-wave PAW DFT, with a dipole correction, a 3×3 k-mesh and 0.15 eV of Gaussian smearing, from which the energies are extrapolated to none. r²SCAN+rVV10 (cutoff 570 eV) chose the structures. RPBE (510 eV) and PBEsol (510 eV) relaxed those again wherever they give a value, with no wider search. All are on r²SCAN+rVV10's lattice. In the DFT code each final energy had a search for lower electronic states with collinear spins, which doesn't try every magnetic order. There is no spin–orbit, zero-point or thermal term, and no vibrations were calculated. The free atom is in each method's lowest state, which needn't be the real atom's.", "search": "The learned potentials PET-MAD-S v1.6.0 and PET-OMat-S v1.0.0 (with D3) and a third one relaxed 594 random, grown and altered starts, some of them as deep as the lone adatom, and any that split or came within 4.3 Å of its periodic image was dropped. r²SCAN+rVV10 at 450 eV on a 2×2 k-mesh shifted off Γ began to relax 11 of their low structures, and went on with 2, of which 2 had the full settings. A potential also chose some of the relaxations' steps, but every structure here ends on DFT's own forces (at most 0.06 eV/Å, or 0.08 in the other relaxed methods). The lone adatom was relaxed from a structure that another search had found.", "definitions": "On the learned potentials most of this metal's clusters break bonds of this surface, so flat and heaped ones aren't compared. The energies are of the lowest structure that was met by relaxing clusters onto the surface, and include any reaction, so the binding against free atoms is only a lower bound. A positive binding is a gain.", "known_errors": "This method missed our own marks against measurements. In r²SCAN+rVV10, dimers' binding on metals had a median error of 47% (0.09 eV; always guessing the measured median gives 34%), too strong in 6 of 14, with the right sign in 10 of 11 changes over 0.1 eV. Lone atoms' binding, nearly all on metals, had a median error of 26% (0.53 eV; always guessing the measured median gives 15%), too strong in 21 of 26, with the right sign in 48 of 62 changes over 0.1 eV. Whether the flat cluster of six is the lower gave the observed wetting in 50 of 59 pairs, and wrongly said 'wets' in 9 and 'does not wet' in 0, while guessing that metals alone are wetted gets 50. No nitride, silica or passivated face was among these. A search of twice the effort from another seed, on 5 random pairs of this sort, ended over 0.1 eV lower for 3 of 10 structures and as much higher for 1 (by at most 0.6 eV, or 4% of that one's binding against free atoms).", "doubts": ["Some of these results are doubtful; see the notes after them."], "energies_eV": {"binding per atom, against lone adatoms": {"r²SCAN+rVV10": 1.24, "RPBE": 1.12, "PBEsol": 1.25}, "energy per atom over the bulk metal": {"r²SCAN+rVV10": 0.94, "RPBE": 0.79, "PBEsol": 0.91}, "binding per atom, against free atoms": {"r²SCAN+rVV10": 5.04, "RPBE": 4.86, "PBEsol": 6.21}}, "agreement_on_the_sign": {"binding per atom, against lone adatoms": "all 3 methods agree"}, "structures_in_r²SCAN+rVV10": {"surface_cell_ang": [[10.89, 0.0], [-3.63, 10.27]], "lowest": {"shape": "planar", "distances_between_neighbours_ang": [2.84, 2.88, 2.9], "each_atom's_nearest_in_the_slab_ang": ["O 1.81, O 2.00", "O 2.02, O 2.03", "O 2.00, O 2.07"], "heights_over_the_clean_slab's_highest_atom_but_H_ang": [0.87, 0.75, 0.78], "slab_bonds_parted": {"Mo–O": 5}, "largest_move_of_a_slab_atom_but_H_ang": 2.45, "bader_charge_e": 2.21, "atoms'_Hirshfeld_moments_muB": [0.0, 0.0, 0.0], "moment_of_the_cell_muB": 0.0, "work_function_eV": 4.45, "binding_within_the_cluster_lifted_off_and_frozen_eV": 2.4, "binding_of_that_frozen_cluster_to_the_slab_eV": 12.74, "distance_to_its_periodic_image_ang": 8.0, "atoms_from_its_middle_ang": ["Mo 1.38 -0.92 0.07", "Mo 0.14 1.63 -0.05", "Mo -1.52 -0.72 -0.02"], "nearest_slab_atoms_ang": ["O 2.94 -1.81 0.28", "O -0.04 0.01 1.13", "O 0.04 3.59 -0.60", "O -3.42 -1.31 -0.56", "Mo -0.54 0.35 -2.03", "Mo 2.21 0.39 -1.94", "Mo 0.31 -2.18 -1.91", "Mo -2.28 -2.34 -1.94", "Mo 1.39 2.90 -2.03", "Mo -3.24 0.27 -1.95", "Mo -1.45 2.95 -1.99", "Mo 3.23 -2.27 -1.69"]}}, "lone_adatom": {"binding_against_the_free_atom_eV": {"r²SCAN+rVV10": 3.8, "RPBE": 3.73, "PBEsol": 4.96}, "in_r²SCAN+rVV10": {"each_atom's_nearest_in_the_slab_ang": ["O 1.79, O 2.03"], "heights_over_the_clean_slab's_highest_atom_but_H_ang": [0.73], "slab_bonds_parted": {"Mo–O": 2}, "largest_move_of_a_slab_atom_but_H_ang": 1.61, "bader_charge_e": 0.9, "atoms'_Hirshfeld_moments_muB": [0.0], "moment_of_the_cell_muB": 0.0, "work_function_eV": 4.81}}, "free_atom's_unpaired_electrons": {"r²SCAN+rVV10": 6.0, "RPBE": 6.0, "PBEsol": 6.0}, "bulk_metal_cohesive_energy_eV": {"r²SCAN+rVV10": 5.99, "RPBE": 5.65, "PBEsol": 7.12}, "clean_slab_in_r²SCAN+rVV10": {"work_function_eV": 5.16}, "other_runs": "Those of the lone adatom, the clean slab and the other references are in this pair's record of two atoms, and each smaller cluster's in its own.", "notes_on_the_results": {"doubts": ["On the learned potentials, bonds of the slab parted under 91% of the clusters of four that were let down on it. Such structures are many, so a lower one may well have been missed, for the lone adatom too."]}, "run_times": ["relaxations with a learned potential, and not DFT, 2 runs (75 atoms): 13 to 18 s each on one shared H100.", "search for a cluster's structures on the learned potential PET-MAD-S v1.6.0 (75 atoms): 661 s on 8 vCPUs (AMD EPYC).", "search for a cluster's structures on the learned potential PET-OMat-S v1.0.0 (75 atoms): 1,022 s on 8 vCPUs (Intel Xeon).", "r²SCAN+rVV10 points of a first look at a cluster, in the DFT code, 2 runs (75 atoms): 516 to 797 s each on 8 vCPUs (Intel Xeon).", "r²SCAN+rVV10 points of a first look at a cluster (first steps chosen on PET-OMat-S v1.0.0, corrected to them), in the DFT code (75 atoms): 286 s on 8 vCPUs (AMD EPYC).", "r²SCAN+rVV10 points of a first look at a cluster (first steps chosen on PET-MAD-S v1.6.0, corrected to them), in the DFT code, 4 runs (75 atoms): 434 to 970 s each on 8 vCPUs (AMD EPYC, Intel Xeon).", "r²SCAN+rVV10 points that relax a cluster (first steps chosen on PET-MAD-S v1.6.0, corrected to them), in the DFT code (75 atoms): 124 s on 8 vCPUs (AMD EPYC).", "r²SCAN+rVV10 points that relax a cluster, with the search for lower states (first steps chosen on PET-MAD-S v1.6.0, corrected to them), in the DFT code (75 atoms): 2,531 s on 16 vCPUs (Intel Xeon).", "search for a cluster's structures at the lone adatom's depth, on the learned potential PET-MAD-S v1.6.0 (75 atoms): 168 s on 16 vCPUs (AMD EPYC).", "search for a cluster's structures at the lone adatom's depth, on the learned potential PET-OMat-S v1.0.0 (75 atoms): 259 s on 16 vCPUs (AMD EPYC).", "r²SCAN+rVV10 points of a first look at a cluster (first steps chosen on PET-MAD-S v1.6.0, corrected to them), in the DFT code, 2 runs (75 atoms): 30 to 54 s each on one H100.", "r²SCAN+rVV10 points of a first look at a cluster (first steps chosen on PET-OMat-S v1.0.0, corrected to them), in the DFT code, 2 runs (75 atoms): 21 s each on one H100.", "r²SCAN+rVV10 points that relax a cluster (first steps chosen on PET-MAD-S v1.6.0, corrected to them), in the DFT code (75 atoms): 19 s on one H100.", "r²SCAN+rVV10 points that relax a cluster, with the search for lower states (first steps chosen on PET-MAD-S v1.6.0, corrected to them), in the DFT code (75 atoms): 55 s on one H100.", "RPBE points that relax a cluster, with the search for lower states (first steps chosen on PET-MAD-S v1.6.0, corrected to them), in the DFT code (75 atoms): 32 s on one H100.", "PBEsol points that relax a cluster, with the search for lower states (first steps chosen on PET-MAD-S v1.6.0, corrected to them), in the DFT code (75 atoms): 29 s on one H100.", "r²SCAN+rVV10 single points of a cluster lifted off its slab, with the search for lower states, in the DFT code (3 atoms): 16 s on one H100."]}